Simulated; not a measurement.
{"capacitor": "A film of polar (Pca2₁) HfO₂ (001), 8 cation planes thick, at the polar bulk's lattice, between IrAl(110) electrodes, polarised upwards, with one O moved from the film's outermost layer into the electrode at the top face", "model": "It's a periodic stack at 0 K, which starts as one domain with abrupt, coherent interfaces, though the search may move their outermost anions. One slab of the electrode joins the film's top to the next image's bottom, which shorts the capacitor. The cell's area is 78.5 Å², each plane has 6 of the film's cations, and the electrodes are strained onto it. Unless a change is named, the film starts stoichiometric, with each face ending in half of a plane of O, one for each outermost cation. Polarisation is counted from the cubic fluorite's, with every O kept between its two planes of cations.", "method": "Plane-wave PAW DFT in VASP 6.6.1 at 520 eV, with 2 irreducible k-points, Gaussian smearing of 0.15 eV and no spin. For each face the learned potential PET-MAD proposed structures, from a basin-hopping search of the registry and the outermost atoms' places, at one orientation of the electrode. Where it found several low ones, they were ranked by three DFT steps each, in a film of 6 cation planes whose middle was held as in the bulk. The whole stack's atoms and its third cell vector were then relaxed in r²SCAN+rVV10, with PET-MAD proposing the steps. Every other method is a single point on that structure. In that relaxed stack PET-MAD tried 18 anions to take and 24 places for the atom. After three DFT steps its best starts had -1.19 eV (where the defect left its sort of site) and 0.00 eV over the one that was relaxed in r²SCAN+rVV10, as a neutral cell. The defect repeats every 79 Å² (1.3×10¹⁴ cm⁻²), with its nearest image 5.2 Å away. A defect can trade electrons with the electrodes, and a charged one is then a sheet of charge, which can cost more than a dilute one would. No atom enters or leaves the cell. Where atoms took each other's sites, the defect is given where it ended. The emptied site is carried with the cation planes beside it. The bands' shifts are those of the electrostatic potential at the cations. A barrier is the distance from the Fermi level to the film's band edge, extrapolated to its outermost cations along the straight line of the electrostatic potential at its middle's atoms, whose slope is the field. In a polar (001) fluorite that line is fitted with a tail from each face, which falls to 31% a plane, so its field is the one that the middle would have without the faces' distortions. r²SCAN+rVV10's edges are those of a crystal that repeats the film's middle, on a Γ-centred mesh and without spin–orbit coupling. A layer's offset is null where it lacks a fifth or more of the bulk's anions. The outermost layer has the O on both sides of the outermost cations.", "known_errors": "Against measurements of which electrode takes more oxygen from Hf₀.₅Zr₀.₅O₂, three of four pairs are in the right order, which just misses our mark. TiN rightly comes before RuO₂, Mo and Pt, but W wrongly comes after Pt, by 0.3 eV (9%). Faces of nearly the same energy can have very different barriers, and the search can miss a lower one. Between HfO₂, Hf₀.₅Zr₀.₅O₂ and ZrO₂ on one electrode, beyond the usual shift between those films, 30% of the barriers differed by over 0.25 eV (14% of their mean), and the worst by 2.5 eV, which can reverse the change on switching. So such a difference may come from the face that was found, and not from the film or electrode.", "numerical_checks": "The relaxation took 3 DFT points, and left a largest force of 0.028 eV/Å. A single point with spin ended with no moment over 0.05 µB.", "doubts": ["Some of these results are doubtful; see the notes after them."], "the_film's_bulk": {"lattice": "stress-free", "atoms_in_its_cell": 12, "that_cell's_r²SCAN+rVV10_edges_A": [5.221, 5.012, 5.035], "angles_deg": [90.0, 90.0, 90.0], "gaps_eV": {"r²SCAN+rVV10": 4.95, "PBEsol": 4.36, "LDA": 4.28, "RPBE": 4.54, "TASK": 5.82, "HSE06": 6.12}, "the_polar_phase's_r²SCAN+rVV10_polarisation_across_the_film_uC_per_cm2": 54.8, "its_PBEsol_optical_permittivity": 5.0}, "the_electrodes": {"crystal": "CsCl-type IrAl", "face": "IrAl(110)", "r²SCAN+rVV10_bulk_a_b_c_A": [2.99, 2.99, 2.99], "principal_strains_to_fit_the_film_percent": [2.6, 0.8], "atomic_planes": 5, "atoms_in_its_first_plane": {"Al": 6, "Ir": 6}}, "energy_to_make_it_eV": {"r²SCAN+rVV10": 3.98, "PBEsol": 3.65, "LDA": 3.48, "RPBE": 4.03, "the_methods_agree_in_sign": "yes", "PBEsol_on_a_finer_k-mesh": 3.62}, "without_the_defect": {"outcome": "It stays polar, with 103% of the bulk's polarisation across its middle.", "r²SCAN+rVV10_barriers_at_the_bottom_and_top_eV": {"for_electrons": [2.46, 2.72], "for_holes": [2.52, 2.26]}}, "r²SCAN+rVV10_surroundings": {"the_emptied_site": {"height_above_the_bottom_cation_plane_A": 18.0, "its_nearest_atoms_before_A": "Hf 1.95; Hf 1.99; Ir 2.11; O 2.58; O 2.64; O 2.66; O 2.66; O 2.98", "and_after_A": "Hf 1.88; Ir 1.95; Hf 1.99; O 2.23; O 2.32; O 2.67; Al 2.89; O 2.95"}, "the_moved_or_added_atom": {"height_above_the_bottom_cation_plane_A": 21.45, "its_nearest_atoms_A": "Al 1.81; Al 1.88; Ir 2.07; Ir 2.07; Al 2.75; Al 2.81; Ir 2.84; Ir 2.93", "Bader_charge_e": -1.38, "depth_past_the_electrode's_first_plane_of_metal_A": 1.47}, "electrons_that_the_electrode's_own_atoms_gain_at_the_bottom_and_top_by_Bader": [0.04, -0.53], "cation_planes_from_the_bottom": {"height_A": [0.0, 2.51, 5.03, 7.55, 10.06, 12.57, 15.06, 17.5], "cations'_offset_above_their_layer's_anions_A": [null, 0.27, 0.29, 0.29, 0.3, 0.3, 0.31, null], "that_offset_in_the_bulk_A": [0.29, 0.29, 0.29, 0.29, 0.29, 0.29, 0.29, 0.29], "states_at_the_Fermi_level_per_eV_and_cation": [0.058, 0.0023, 0.00019, 1e-05, 2.5e-05, 0.0003, 0.0038, 0.078], "cations'_mean_Bader_charge_e": [2.52, 2.65, 2.65, 2.66, 2.66, 2.66, 2.65, 2.38], "that_offset_without_the_defect_A": [null, 0.28, 0.29, 0.3, 0.3, 0.31, 0.32, null], "the_defect's_shift_of_the_bands_against_the_Fermi_level_eV": [-0.02, -0.04, -0.07, -0.09, -0.12, -0.14, -0.16, -0.08]}}, "r²SCAN+rVV10_structure": {"formula": "O96Hf48Al30Ir30", "cell_A": [[5.221, 0.0, 0.0], [0.0, 15.035, 0.0], [-1.889, -0.293, 31.161]], "only_these_atoms_are_printed": "those within 4.5 Å of the defect", "the_emptied_site_x_y_z_A": [1.39, 1.1, 18.0], "atoms_x_y_z_A": "Hf 5.04 14.88 14.94; Hf 2.45 2.58 15.06; O 3.29 0.80 15.55; O 0.77 1.49 15.89; O 1.24 14.08 16.30; O 3.95 13.57 16.31; O 3.98 3.49 16.38; O 1.33 3.88 16.47; O 2.11 12.03 17.27; Hf 2.78 14.85 17.40; Hf 0.16 12.62 17.42; Hf 0.16 2.45 17.52; Hf 2.84 4.85 17.57; O 4.69 10.77 17.75; O 3.68 1.46 17.96; Al 4.91 10.85 19.66; Ir 4.44 13.76 19.76; Al 3.61 1.28 19.84; Ir 1.01 1.20 19.90; Al 1.87 13.74 20.00; Ir 2.63 3.75 20.04; Al 3.33 8.56 20.11; Ir 2.32 11.00 20.11; Ir 0.73 8.59 20.14; Al 0.04 3.68 20.16; O 4.78 11.39 21.45; Al 0.08 14.99 21.98; Al 3.51 12.55 22.00; Al 1.79 2.36 22.05; Ir 1.06 12.68 22.08; Ir 2.74 14.99 22.12; Al 5.21 7.27 22.17; Al 1.68 9.80 22.19; Ir 4.21 9.58 22.26; Ir 2.63 11.11 24.20; Ir 4.43 13.62 24.20; Al 0.03 11.13 24.21; Al 1.84 13.65 24.21; Ir 0.87 8.57 24.28; Al 3.44 8.55 24.31"}, "notes_on_the_results": {"doubts": ["In the capacitor that it's compared with, a finer k-mesh moves PBEsol's barriers by up to 0.035 eV (0.8% of its gap), and the voltage across the film from 0.274 to 0.204 V (by 26%)."]}, "run_times": ["r²SCAN+rVV10 relaxation of the film's bulk crystal in VASP (12 atoms): 678 s on 32 vCPUs (AMD EPYC).", "r²SCAN+rVV10, PBEsol, LDA, RPBE, TASK band edges of the film's bulk crystal in VASP (12 atoms): 100 s on 32 vCPUs (AMD EPYC).", "HSE06 band edges of the film's bulk crystal in VASP (12 atoms): 1,671 s on 32 vCPUs (AMD EPYC).", "r²SCAN+rVV10 Berry phases and PBEsol optical permittivity of the film's bulk crystal in VASP (12 atoms): 1,045 s on 32 vCPUs (AMD EPYC).", "r²SCAN+rVV10 relaxation of an electrode's bulk crystal in VASP (2 atoms): 121 s on 16 vCPUs (AMD EPYC).", "search for an interface's structure with the learned potential PET-MAD, 2 runs (132 atoms): 746 to 908 s each on 32 vCPUs (AMD EPYC).", "first relaxation of a capacitor with the learned potential PET-MAD, 8 runs (168 to 204 atoms): 14 to 22 s each on 8 vCPUs (AMD EPYC, Intel Xeon).", "r²SCAN+rVV10 relaxation of a capacitor in VASP, with steps from PET-MAD, 10 runs (168 to 204 atoms): 1,872 to 5,400 s each on 32 vCPUs (AMD EPYC, Intel Xeon).", "search for a defect's site with the learned potential PET-MAD (204 atoms): 444 s on 32 vCPUs (AMD EPYC).", "r²SCAN+rVV10 single point of a capacitor in VASP, with Bader charges by critic2, 2 runs (204 atoms): 1,783 to 1,857 s each on 32 vCPUs (AMD EPYC, Intel Xeon).", "PBEsol, LDA, RPBE single points of a capacitor in VASP, 2 runs (204 atoms): 1,993 to 2,702 s each on 32 vCPUs (AMD EPYC).", "PBEsol single point of a capacitor in VASP, 2 runs (204 atoms): 2,367 to 3,204 s each on 32 vCPUs (AMD EPYC).", "r²SCAN+rVV10 single point of a capacitor with spin in VASP, 2 runs (204 atoms): 2,406 to 3,605 s each on 32 vCPUs (AMD EPYC).", "TASK single point of a capacitor in VASP (204 atoms): 1,867 s on 32 vCPUs (Intel Xeon).", "r²SCAN+rVV10 band edges and Berry phase of a crystal that repeats the film's middle in VASP (12 atoms): 106 s on 32 vCPUs (Intel Xeon)."]}